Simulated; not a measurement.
{"series": "Adsorption of O3 on wurtzite ZnO(10-10)", "what_changes": "how the surface is ended", "about": "These values are gathered from the members' own records, and the series may have further members that aren't given here. A pair of members is compared in the methods that have both. The methods disagree on it if two put it in opposite orders, each by more than any stated margin, and it's otherwise too close to tell if one is within that margin. Signs are counted likewise. A percentage is null where the mean size is within the margin. Agreement between methods doesn't show that they're right.", "quantities": [{"quantity": "adsorption energy, in eV", "methods_and_checks": ["Plane-wave PAW DFT, with one adsorbate in a periodic slab's cell. A learned potential proposed the poses, r²SCAN+rVV10 relaxed the best, and the other functionals took its lowest structure, which they relaxed again on metals and left as it was elsewhere, so another form may be lower in them. Each value is for the lowest structure found in which the adsorbate stays whole, counted from the clean slab and the free adsorbate, and is negative for binding. A member that reacted in every start, or in effect in its lowest structure, is missing. Reactions weren't searched for and no barrier was calculated, so a member with no remark on a lower product may be only metastable too. Members can also differ in their cell, as each one's coverage shows, and unlike surfaces in their slab's thickness and in how fully they're ended."], "members": [{"member": "bare wurtzite ZnO(10-10)", "note": "0.7 per nm²; O bonded to the surface's Zn at 1.98 Å; on a denser k-mesh than usual; this state may have a partly filled band, so its energy may depend more than usual on the coverage; its own record has a doubt", "r²SCAN+rVV10": -1.23, "rev-vdW-DF2": -0.96, "RPBE-D3": -0.84}, {"member": "fluorinated wurtzite ZnO(10-10), with 11.9 F per nm²", "note": "0.7 per nm²; O partly bonded to the surface's Zn at 2.41 Å; counted from a metastable form of the clean slab; its class is unchecked against measurements", "r²SCAN+rVV10": -0.62, "rev-vdW-DF2": -0.38, "RPBE-D3": -0.22, "HSE06-D3": -0.18, "ωB97M-V": -0.31}, {"member": "hydroxylated wurtzite ZnO(10-10), with 3.0 terminal OH, 3.0 bridging OH and 3.0 H₂O per nm²", "note": "0.7 per nm²; no bond to the surface; its class is unchecked against measurements; its own record has a doubt", "r²SCAN+rVV10": -0.46, "rev-vdW-DF2": -0.3, "RPBE-D3": -0.24, "HSE06-D3": -0.1}], "agreement": {"margin": 0.05, "all methods": {"on_each_member's_sign": {"agree": 3, "disagree": 0}, "on_each_pair's_order": {"agree": 2, "disagree": 0, "too_close_to_tell": 1}}, "rev-vdW-DF2 against r²SCAN+rVV10": {"on_each_member's_sign": {"agree": 3, "disagree": 0}, "on_each_pair's_order": {"agree": 3, "disagree": 0}, "mean_difference": 0.223, "mean_absolute_difference_as_percent_of_the_mean_size": 29.0, "mean_absolute_difference_in_changes_between_members_as_percent_of_their_mean_size": 14.3}, "RPBE-D3 against r²SCAN+rVV10": {"on_each_member's_sign": {"agree": 3, "disagree": 0}, "on_each_pair's_order": {"agree": 2, "disagree": 0, "too_close_to_tell": 1}, "mean_difference": 0.337, "mean_absolute_difference_as_percent_of_the_mean_size": 43.7, "mean_absolute_difference_in_changes_between_members_as_percent_of_their_mean_size": 23.4}, "HSE06-D3 against r²SCAN+rVV10": {"on_each_member's_sign": {"agree": 2, "disagree": 0}, "on_each_pair's_order": {"agree": 1, "disagree": 0}, "mean_difference": 0.4, "mean_absolute_difference_as_percent_of_the_mean_size": 74.1, "mean_absolute_difference_in_changes_between_members_as_percent_of_their_mean_size": 50.0}}}]}